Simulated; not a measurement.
{"formula": "Cs3CoO2", "space_group": "Pnma", "property": "a calculation that gave no result", "of": {"calculation": "a calculation of field gradients", "settings": {"element": "Co", "spin_orbit": false}}, "method": {"name": "a calculation of field gradients, for the crystal as relaxed in r²SCAN+rVV10", "program": "dft"}, "notes": ["The remaining notes are on the crystal's structure and ground state.", "Without a U, the gap in r²SCAN+rVV10 of a compound with moments on an open d shell can be several times too narrow.", "r²SCAN+rVV10 can choose the wrong magnetic order, or give one to a crystal that really has none."], "structure": {"cell": {"a": 12.745, "b": 8.031, "c": 6.391}, "sites": [["Cs", "4c", 0.1085, 0.25, 0.2228], ["Cs", "8d", 0.1354, 0.4983, 0.7025], ["Co", "4c", 0.3805, 0.25, 0.7124], ["O", "4c", 0.2878, 0.25, 0.5108], ["O", "4c", 0.4676, 0.25, 0.9233]], "relaxed_in": "r²SCAN+rVV10", "starting_structure": "a guess, made by putting other elements into another crystal's structure, and relaxing or resizing it with learned potentials"}, "ground_state": {"method": "r²SCAN+rVV10", "program": "dft", "energy_above_hull_meV_per_atom": 0, "magnetic_order": "antiferromagnetic"}, "notes_on_the_results": {"notes": ["The electrons settled in another state when they were calculated again.", "The remaining notes are on the crystal's structure and ground state.", "An estimate puts this formula's other structure higher. It rests on a stored DFT result in the DFT code's r²SCAN, shifted by a fit to the scale of the DFT code's r²SCAN+rVV10. Only the shift depends on a structure that a learned potential relaxed."]}, "run_times": {"this_calculation": ["r²SCAN+rVV10 single point with electric field gradients, 2 runs (24 atoms, 64 k-points, spin-polarised): 1.7 to 3.6 min each on 16 vCPUs (Intel Xeon)."]}}